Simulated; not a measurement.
{"property": "local vibrational modes of a defect", "host": "wurtzite ZnO", "formula": "ZnO", "defect": "a vacancy of O paired with an interstitial H", "symbol": "v_O–H_i", "charge": "+1", "space_group_of_the_host": "P6_3mc", "series": ["Local modes of an interstitial H paired with another defect, in wurtzite ZnO", "Local modes of v_O–H_i in wurtzite ZnO, by charge", "Local modes of v_O–H_i(+1) across hosts"], "method": "Every value is calculated by DFT, and not measured, in the plane-wave PAW program VASP 6.6.1, and is in the meta-GGA r²SCAN unless it's under another method's name. The cell has 140 sites, on the lattice of r²SCAN in our DFT code, with one mean-value k-point, a cutoff of 500 eV and the PAW files H_GW, O_GW_new and Zn_GW. Its charge has a uniform background, and its forces no correction for that. Each run began with a rough one in PBEsol, from neutral atoms, whose mismatch in charge can set off a BRMIX warning there. The form and spin that it starts from were the lowest at this charge in HSE06, in a search of many sites, shapes and spins in our DFT code, on an earlier build, in which this charge is stable for some Fermi levels. That leaves out states whose carrier spreads into the host's bands. Such a search misses a lower form in about 4% of cases. r²SCAN relaxed that start, and moved the light atom (H#1) by ±0.02 Å along three axes. The other force constants began as the perfect supercell's in r²SCAN, with guessed springs for new bonds. Those that a local mode needs were then calculated, by further moves along it, until at least 95% of it lay along calculated moves. That analysis is by our own code. To compare methods, r²SCAN, the screened hybrid HSE06 and the GGAs PBEsol and RPBE were each set to relax the defect in a cell of 72 sites with one k-point, and to move it there along the highest of those modes, up to three (only the highest of a degenerate set), allowing for a small change in their shape. All keep that one lattice. Each method's own would change its values. There is no dispersion term, spin–orbit coupling, temperature or zero-point expansion of the lattice.", "lab_check": "For modes of H, r²SCAN passed a check against 43 measured lines, mostly stretches, in Si, Ge, III–V and II–VI compounds and oxides. Taking the anharmonic fundamental where one is given, it was 3.3% off on average and 12% at worst, and its changes between defects in one host were 15% off, with the right sign in all 61 that were over 3%. Ten of those stretches have only a harmonic value, which was 5% too high on average. With the same anharmonic shifts, HSE06 was about 4% off (mostly too high), PBEsol 6% (mostly too low) and RPBE 3%. Over both H and heavier atoms, 45 isotope shifts were 4.6% off. Most of the measured lines were read in abstracts, reviews and tables, and no mode in a gap of the host's bands was among them.", "known_error": "Most defects' modes in such crystals differ by under 3% between this cell and a smaller one. But among those for which the smaller was given up, as here, they differed by up to 15%, and no cell larger than this one was tried. Harder PAW files at 950 eV changed 115 defects' modes by 0.5% on average and 7% at most. Moving every atom changed three defects' by at most 0.2%. A mode near a band's edge can count as local in one cell and not in another, and one can be missed if it's weakly localised, above all in a gap, or if it lies mostly on a displaced neighbour. Under 1,000 cm⁻¹ HSE06's values, which come from its forces, are now and then rough. ", "definitions": "A local mode here lies outside the perfect crystal's phonon bands (over 1% above their top, or in a gap and 2.5% clear of them), and has at least 30% of its kinetic energy on the light atoms and their neighbours. The defect's other atoms may have modes of their own, which are given apart, and only where they were calculated and lie over 2% above the bands. The point group is that of the atoms within about 3 Å of the defect, to 0.05 Å. Modes that it makes degenerate are given as one, at their mean, since the cell's shape and its k-points can split them, and can lower the point group too. Wavenumbers are harmonic unless they're called anharmonic, and are for each element's commonest isotope. Whether a mode shows in infrared absorption or Raman scattering isn't calculated. A light atom's force constants and own wavenumbers are with every other atom held, along its three principal axes, and aren't lines of a spectrum. Its quartiles are those of the wavenumbers among which its kinetic energy along that axis is shared once all atoms move. Inside the host's bands these are rough, since they rest mostly on the perfect crystal's force constants, and are no sharp lines. A small v is a vacancy.", "notes": ["In the search the H simply filled the vacancy's site, so this is substitutional H.", "A smaller cell, of 72 sites, was tried first and given up. A light atom's bond came out 0.5% off the search's.", "RPBE has no values, as by our test it relaxed to another structure, or put the unpaired electrons elsewhere."], "structure_in_r²SCAN": {"shape": "One H lies on a 4-fold site of O, with 3 Zn at 1.91 to 1.92 Å.", "point_group": "C3v", "atoms_Å": {"H#1": "0.000 0.000 0.000", "Zn#2": "0.000 -1.855 0.466", "Zn#3": "1.610 0.932 0.472", "Zn#4": "-1.614 0.932 0.472"}, "largest_force_left_eV/Å": 0.004}, "electrons_in_r²SCAN": {"net_spin_μB": 0, "least_gap_within_one_spin_at_the_k_point_eV": 2.1, "energies_of_other_net_spins_above_it_unrelaxed_with_72_sites_and_one_k_point_eV": {"2 μB": 2.36}}, "top_of_the_host's_phonon_bands_in_r²SCAN": "584 cm⁻¹, from the force constants of a perfect cell of 140 sites. Those lack the long-range field of the longest longitudinal optical waves, which may lie higher, or in a gap. Without that field a gap among the optical bands can also close, and a mode in it then isn't listed.", "local_modes": [{"r²SCAN_wavenumber_cm⁻¹": 889, "degeneracy": 2, "split_in_this_cell_into_cm⁻¹": [895, 882], "lies": "52% above the host's phonon bands", "shares_of_its_kinetic_energy": {"H#1": 0.96}, "isotopes_in_r²SCAN": [{"change": "D in place of H at H#1", "wavenumber_cm⁻¹": 649, "shift_cm⁻¹": -239.9, "ratio_of_H's_to_D's": 1.37}], "by_method_with_72_sites_and_one_k_point_cm⁻¹": {"r²SCAN": 890, "HSE06": 896, "PBEsol": 864}, "methods'_range_as_%_of_their_mean": 3.6}, {"r²SCAN_wavenumber_cm⁻¹": 707, "degeneracy": 1, "lies": "21% above the host's phonon bands", "shares_of_its_kinetic_energy": {"H#1": 0.9}, "moves_for_a_longest_of_1": {"H#1": "0.00 0.00 -1.00"}, "changes_of_bonds_with_those_moves": {"H#1–Zn#2": 0.24, "H#1–Zn#3": 0.25, "H#1–Zn#4": 0.25}, "direction_of_H#1's_move": "0° from the c axis", "isotopes_in_r²SCAN": [{"change": "D in place of H at H#1", "no_value": "It then mixes with other modes, or no longer counts as local."}], "by_method_with_72_sites_and_one_k_point_cm⁻¹": {"r²SCAN": 712, "HSE06": 717, "PBEsol": 678}, "methods'_range_as_%_of_their_mean": 5.5}], "light_atoms_in_r²SCAN": [{"atom": "H#1", "neighbours_Å": {"Zn#2": 1.913, "Zn#3": 1.919, "Zn#4": 1.923}, "principal_axes": [{"axis": "-0.22 -0.98 0.00", "force_constant_eV/Å²": 2.89, "own_wavenumber_cm⁻¹": 882, "quartiles_cm⁻¹": [900, 900, 900]}, {"axis": "-0.98 0.22 0.00", "force_constant_eV/Å²": 2.8, "own_wavenumber_cm⁻¹": 868, "quartiles_cm⁻¹": [880, 880, 880]}, {"axis": "0.00 0.00 1.00", "force_constant_eV/Å²": 1.75, "own_wavenumber_cm⁻¹": 688, "quartiles_cm⁻¹": [710, 710, 710]}], "harmonic_zero_point_energy_saved_by_D_meV": 44}], "bonds_by_method_with_72_sites_and_one_k_point_Å": {"mean from H#1 to Zn#2, Zn#3 and Zn#4": {"r²SCAN": 1.914, "HSE06": 1.943, "PBEsol": 1.913}}, "host_crystal": {"primitive_cell_Å": ["3.2354 0.0000 0.0000", "-1.6177 2.8020 0.0000", "0.0000 0.0000 5.2115"], "supercell_matrices": {"140 sites": [[2, 4, -1], [1, -3, -1], [-4, -3, -1]], "72 sites": [[-1, -3, -1], [1, 3, -1], [3, 0, -1]]}}, "run_times": ["r²SCAN relaxation, force constants and local modes, in VASP, in the small cell (72 atoms): 2,293 s on 16 vCPUs (Intel Xeon).", "r²SCAN relaxation, force constants and local modes, in VASP, in the main cell (140 atoms): 6,379 s on 16 vCPUs (AMD EPYC).", "r²SCAN relaxation and displacements, in VASP, in the small cell (72 atoms): 1,105 s on 16 vCPUs (AMD EPYC).", "HSE06 relaxation and displacements, in VASP, in the small cell (72 atoms): 2,448 s on 32 vCPUs (Intel Xeon).", "PBEsol relaxation and displacements, in VASP, in the small cell (72 atoms): 636 s on 16 vCPUs (AMD EPYC).", "RPBE relaxation and displacements, in VASP, in the small cell (72 atoms): 662 s on 16 vCPUs (Intel Xeon).", "r²SCAN single point at another spin, in VASP, in the small cell (72 atoms): 218 s on 16 vCPUs (AMD EPYC)."]}